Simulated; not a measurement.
{"material": "Fm-3m Li₃Sb(111) on P6₃/mmc BN(0001)", "family": "junctions of semiconductors and insulators", "design": {"substrate": "BN", "film": "Li3Sb", "fit": 1}, "method": "One abrupt interface between two stoichiometric slabs in vacuum, at 0 K, with the film strained to the substrate. Indices are on the axes of each space group's standard setting. Each crystal was relaxed beforehand in r²SCAN+rVV10 in VASP. The learned potential PET-MAD ranked its faces and endings, and with D3 chose the arrangement, and but for magnetic metals and some other magnets set the film's thinning and inner displacements and each slab's far face, which DFT holds as they are. r²SCAN+rVV10 in our DFT code (PAW, 480 eV, dipole correction) relaxed up to 6 Å on each side of the interface, and the same atoms of each slab alone, for up to three pairs of endings. The values are those of the pair with the highest work of separation less the cost of its two cuts, which is the potential's less what the bare slabs gain in DFT. Band edges are those of the unstrained bulk crystals in HSE06, plus any spin–orbit shift from r²SCAN in VASP, lined up by the atoms' potentials in each slab's middle, and followed to the interface along any field there.", "check_against_measurements": {"summary": "The valence offsets were compared with published measurements on 103 pairs, whatever face was measured, and the conduction offsets on 40, many of them derived from measured gaps. They were 0.91 and 0.93 eV off (root mean square). Half of the valence offsets were within 0.38 eV, but 19 missed by over 1 eV, and the worst by 3.9 eV. Sorted afterwards, those with a face that is said to be made neutral by a partly filled plane, or with a warning of a field, did no better than predicting no change, and those with a gap of over 6 eV were about 1.2 eV off. The work and the dipole are unchecked. About a fifth of the library was added after this comparison: most of its magnets, ordered alloys and semimetals, every crystal of over 24 atoms, and those with Pr, Nd or a noble gas.", "properties": {"valence offset": {"bar": "missed, with a mean error in a change of 0.92 eV, against a bar of 0.35 and 1.76 for predicting no change", "least_change_taken_as_resolved": "0.95 eV"}, "conduction offset": {"bar": "missed, with a mean error in a change of 0.70 eV, against a bar of 0.35 and 1.42 for predicting no change", "least_change_taken_as_resolved": "0.95 eV"}}}, "known_limit": "Our DFT code often warns that a k-mesh, which is shifted off Γ, lacks the crystal's symmetry. For 107 bulk crystals with that warning, the HSE06 gaps were within 0.1 eV of VASP's. Its effect on the slabs is untested.", "warnings": ["Nothing tests how far the two crystals would react in time, or whether this interface could be grown. Other faces, endings or oxygen contents can give very different values."], "caution": "Some of these results are doubtful; see the notes after them.", "substrate": {"formula": "BN", "space_group": "P6_3/mmc", "lattice_lengths_A": [2.502, 2.502, 6.471], "face": "(0001)", "cells_in_the_ending": 1, "outer_planes_before_relaxing": "BN, BN at 3.2 Å", "on_the_relaxed_bare_face": "each element's outermost atom lies at a depth of 0.0 Å for B and 0.0 Å for N", "hse06_gap_eV": 5.52, "r2scan_rvv10_gap_without_spin_orbit_coupling_eV": 4.72, "spin_orbit_coupling_included": false, "bare_ionisation_energy_eV": 6.59, "bare_electron_affinity_eV": 1.07}, "film": {"formula": "Li3Sb", "space_group": "Fm-3m", "lattice_lengths_A": [6.526, 6.526, 6.526], "face": "(111)", "cells_in_the_ending": 2, "outer_planes_before_relaxing": "Li, Li₂ at 0.9 Å, Sb₂ at 1.9 Å, Li₂ at 2.8 Å", "on_the_relaxed_bare_face": "each element's outermost atom lies at a depth of 0.0 Å for Li and 1.2 Å for Sb", "note": "The lattice lengths are the unstrained crystal's, and the bare levels the strained film's.", "hse06_gap_eV": 1.03, "r2scan_rvv10_gap_without_spin_orbit_coupling_eV": 1.08, "spin_orbit_coupling_included": true, "bare_ionisation_energy_eV": 3.0, "bare_electron_affinity_eV": 1.97}, "fit": "4 cells of Li₃Sb(111) on 13 of BN(0001), with [01-1] along [7-5-20], in 70.5 Å² and 252 atoms; the film is strained by −2.2% and −2.2% in the plane and +0.0% along its normal", "values": {"valence_offset_eV": 4.33, "conduction_offset_eV": -0.16, "work_of_separation_J_per_m2": 0.3, "shortest_distance_across_A": 2.5, "interface_dipole_eV": 0.74, "alignment": "straddling (type I), with the lower conduction edge in Li₃Sb and the higher valence edge in Li₃Sb"}, "standard_errors": {}, "definitions": {"valence_offset_eV": "The film's valence edge less the substrate's.", "conduction_offset_eV": "The film's conduction edge less the substrate's.", "work_of_separation_J_per_m2": "The energy to part the interface into two relaxed slabs, with the film still strained.", "shortest_distance_across_A": "The shortest distance between an atom of the substrate and one of the film.", "interface_dipole_eV": "How far joining raises the film's levels against the substrate's, from where a common vacuum level puts them."}, "search": ["the learned potential PET-MAD, with D3's dispersion, relaxed 32 placings, and has a work of separation of 0.29 J/m² for this one", "BN ends, before relaxing and in one cell of its face, in BN, BN at 3.2 Å", "Li₃Sb(111) is made neutral by a partly filled outer plane, and ends, before relaxing and in 2 cells of its face, in Li, Li₂ at 0.9 Å, Sb₂ at 1.9 Å, Li₂ at 2.8 Å"], "other_endings": [], "bonding": "shortest distance across 2.50 Å (Li–N, the film's atom first); contacts within 1.17 times their covalent radii and 0.7 Å of both atoms' shortest: none", "structure": {"cell_A": [[-2.502, 8.668, 0.0], [-6.256, -6.501, 0.0], [0.0, 0.0, 53.76]], "symbols": "B N B N B N B N B N B N B N B N B N B N B N B N B N B N B N B N B N B N B N B N B N B N B N B N B N B N B N B N B N B N B N B N B N B N B N B N B N B N B N B N B N B N B N B N B N B N B N B N B N B N B N B N B N B N B N B N B N B N B N B N B N B N B N B N B N B N B N B N B N B N B N B N B N B N B N B N B N B N Li Li Li Sb Sb Li Li Li Li Li Li Sb Sb Li Li Li Li Li Li Sb Sb Li Li Li Li Li Li Sb Sb Li Li Li Li Li Li Sb Sb Li Li Li Li Li Li Sb Sb Li Li Li Li Li Li Sb Sb Li Li Li Li Li Li Sb Sb Li Li Li Li Li Li Sb Sb Li Li Li Li Li Li Sb Sb Li Li Li Li Li Li Sb Sb Li Li Li Li Li Li Sb Sb Li Li Li", "substrate_atoms": 156, "positions_from_the_learned_potential_A": [[-4.99, -2.89, 6.62], [-3.74, -3.61, 6.62], [-3.76, -3.62, 9.94], [-5.01, -2.9, 9.94], [-5.0, -2.89, 13.31], [-3.75, -3.61, 13.31], [-3.75, -3.61, 16.55], [-5.0, -2.89, 16.55], [-5.0, -2.88, 19.9], [-3.75, -3.6, 19.9], [-3.76, -3.6, 23.17], [-5.02, -2.89, 23.21], [-6.24, -0.72, 6.62], [-4.99, -1.44, 6.62], [-5.01, -1.45, 9.94], [-6.27, -0.73, 9.94], [-6.26, -0.72, 13.31], [-5.0, -1.44, 13.31], [-5.0, -1.44, 16.55], [-6.26, -0.72, 16.55], [-6.25, -0.72, 19.9], [-5.0, -1.44, 19.9], [-5.02, -1.44, 23.18], [-6.26, -0.72, 23.19], [-7.49, 1.44, 6.62], [-6.24, 0.72, 6.62], [-6.27, 0.71, 9.94], [-7.52, 1.44, 9.94], [-7.51, 1.44, 13.31], [-6.26, 0.72, 13.31], [-6.26, 0.72, 16.55], [-7.51, 1.44, 16.55], [-7.5, 1.45, 19.9], [-6.25, 0.73, 19.91], [-6.26, 0.72, 23.18], [-7.51, 1.46, 23.31], [-3.74, -0.72, 6.62], [-2.49, -1.44, 6.62], [-2.51, -1.45, 9.94], [-3.76, -0.73, 9.94], [-3.75, -0.72, 13.31], [-2.5, -1.44, 13.31], [-2.5, -1.44, 16.55], [-3.75, -0.72, 16.55], [-3.75, -0.72, 19.9], [-2.5, -1.44, 19.9], [-2.52, -1.44, 23.23], [-3.77, -0.72, 23.17], [-4.99, 1.44, 6.62], [-3.74, 0.72, 6.62], [-3.76, 0.71, 9.94], [-5.01, 1.44, 9.94], [-5.0, 1.44, 13.31], [-3.75, 0.72, 13.31], [-3.75, 0.72, 16.55], [-5.0, 1.44, 16.55], [-5.0, 1.45, 19.9], [-3.75, 0.73, 19.91], [-3.77, 0.72, 23.18], [-5.01, 1.45, 23.12], [-6.24, 3.61, 6.62], [-4.99, 2.89, 6.62], [-5.01, 2.88, 9.94], [-6.27, 3.6, 9.94], [-6.26, 3.61, 13.31], [-5.0, 2.89, 13.31], [-5.0, 2.89, 16.55], [-6.26, 3.61, 16.55], [-6.25, 3.62, 19.89], [-5.0, 2.9, 19.9], [-5.01, 2.89, 23.16], [-6.26, 3.62, 23.19], [-2.49, 1.44, 6.62], [-1.23, 0.72, 6.62], [-1.26, 0.71, 9.94], [-2.51, 1.44, 9.94], [-2.5, 1.44, 13.31], [-1.25, 0.72, 13.31], [-1.25, 0.72, 16.55], [-2.5, 1.44, 16.55], [-2.5, 1.45, 19.9], [-1.25, 0.73, 19.9], [-1.25, 0.73, 23.26], [-2.51, 1.44, 23.34], [-3.74, 3.61, 6.62], [-2.49, 2.89, 6.62], [-2.51, 2.88, 9.94], [-3.76, 3.6, 9.94], [-3.75, 3.61, 13.31], [-2.5, 2.89, 13.31], [-2.5, 2.89, 16.55], [-3.75, 3.61, 16.55], [-3.75, 3.62, 19.9], [-2.5, 2.9, 19.9], [-2.52, 2.9, 23.27], [-3.76, 3.62, 23.15], [-4.99, 5.78, 6.62], [-3.74, 5.06, 6.62], [-3.76, 5.05, 9.94], [-5.01, 5.77, 9.94], [-5.0, 5.78, 13.31], [-3.75, 5.06, 13.31], [-3.75, 5.06, 16.55], [-5.0, 5.78, 16.55], [-5.0, 5.79, 19.89], [-3.75, 5.07, 19.9], [-3.76, 5.06, 23.18], [-5.01, 5.78, 23.17], [-6.24, -5.06, 6.62], [-7.49, 2.89, 6.62], [-7.52, 2.88, 9.94], [-6.27, -5.07, 9.94], [-6.26, -5.06, 13.31], [-7.51, 2.89, 13.31], [-7.51, 2.89, 16.55], [-6.26, -5.06, 16.55], [-6.25, -5.05, 19.9], [-7.5, 2.9, 19.9], [-7.52, 2.91, 23.18], [-6.27, -5.05, 23.13], [-1.23, 3.61, 6.62], [-6.24, -3.61, 6.62], [-6.27, -3.62, 9.94], [-1.26, 3.6, 9.94], [-1.25, 3.61, 13.31], [-6.26, -3.61, 13.31], [-6.26, -3.61, 16.55], [-1.25, 3.61, 16.55], [-1.25, 3.62, 19.9], [-6.25, -3.6, 19.9], [-6.27, -3.61, 23.24], [-1.27, 3.62, 23.36], [-2.49, 5.78, 6.62], [-7.49, -1.44, 6.62], [-7.52, -1.45, 9.94], [-2.51, 5.77, 9.94], [-2.5, 5.78, 13.31], [-7.51, -1.44, 13.31], [-7.51, -1.44, 16.55], [-2.5, 5.78, 16.55], [-2.5, 5.79, 19.9], [-7.5, -1.43, 19.9], [-7.52, -1.44, 23.26], [-2.51, 5.78, 23.21], [-1.23, -0.72, 6.62], [-2.49, 7.22, 6.62], [-2.51, 7.21, 9.94], [-1.26, -0.73, 9.94], [-1.25, -0.72, 13.31], [-2.5, 7.22, 13.31], [-2.5, 7.22, 16.55], [-1.25, -0.72, 16.55], [-1.25, -0.71, 19.9], [-2.5, 7.23, 19.91], [-2.51, 7.22, 23.27], [-1.26, -0.72, 23.33], [-3.8, 5.26, 47.14], [-4.47, 2.54, 46.73], [-7.51, -0.34, 46.6], [-3.19, 7.72, 45.69], [-6.29, 4.59, 45.98], [-3.81, 5.22, 44.7], [-6.92, 2.04, 45.07], [-6.33, -4.97, 43.86], [-7.54, -0.43, 43.88], [-3.19, 7.75, 42.92], [-6.31, 4.53, 43.02], [-3.81, 5.23, 42.02], [-6.94, 1.98, 42.02], [-6.31, -4.88, 41.08], [-7.56, -0.55, 41.08], [-5.06, 0.18, 40.14], [-6.31, 4.51, 40.14], [-3.81, 5.23, 39.2], [-6.94, 1.98, 39.2], [-6.31, -4.88, 38.26], [-7.56, -0.55, 38.26], [-5.06, 0.18, 37.31], [-6.31, 4.51, 37.31], [-3.81, 5.23, 36.37], [-6.94, 1.98, 36.37], [-6.31, -4.88, 35.43], [-7.56, -0.55, 35.43], [-5.06, 0.18, 34.49], [-6.31, 4.51, 34.49], [-3.81, 5.23, 33.55], [-6.94, 1.98, 33.55], [-4.44, 2.7, 32.61], [-7.56, -0.55, 32.61], [-5.06, 0.18, 31.66], [-6.31, 4.51, 31.66], [-3.82, 5.22, 30.74], [-6.94, 1.99, 30.81], [-4.43, 2.68, 29.77], [-7.57, -0.53, 29.83], [-5.09, 0.07, 28.86], [-6.25, 4.64, 28.94], [-3.82, 5.19, 27.69], [-6.9, 2.02, 28.09], [-4.42, 2.63, 26.89], [-7.56, -0.47, 27.07], [-5.1, 0.01, 26.24], [-6.29, 4.6, 26.19], [-6.99, 1.89, 25.58], [-5.68, -2.32, 47.14], [-6.35, -5.04, 46.73], [-3.13, -1.42, 46.6], [-5.07, 0.13, 45.69], [-1.91, 3.5, 45.98], [-5.69, -2.37, 44.7], [-2.54, 0.96, 45.07], [-4.45, 2.61, 43.86], [-3.16, -1.51, 43.88], [-5.07, 0.16, 42.92], [-1.93, 3.45, 43.02], [-5.69, -2.35, 42.02], [-2.56, 0.9, 42.02], [-4.44, 2.7, 41.08], [-3.19, -1.63, 41.08], [-3.19, 7.76, 40.14], [-1.93, 3.43, 40.14], [-5.69, -2.35, 39.2], [-2.56, 0.9, 39.2], [-4.44, 2.7, 38.26], [-3.19, -1.63, 38.26], [-3.19, 7.76, 37.31], [-1.93, 3.43, 37.31], [-5.69, -2.35, 36.37], [-2.56, 0.9, 36.37], [-4.44, 2.7, 35.43], [-3.19, -1.63, 35.43], [-3.19, 7.76, 34.49], [-1.93, 3.43, 34.49], [-5.69, -2.35, 33.55], [-2.56, 0.9, 33.55], [-6.31, -4.88, 32.61], [-3.19, -1.63, 32.61], [-3.19, 7.76, 31.66], [-1.93, 3.43, 31.66], [-5.69, -2.36, 30.73], [-2.56, 0.91, 30.82], [-6.32, -4.9, 29.75], [-3.16, -1.59, 29.85], [-3.19, 7.67, 28.73], [-1.94, 3.51, 28.76], [-5.69, -2.41, 27.72], [-2.56, 0.89, 28.1], [-6.35, -5.0, 26.87], [-3.18, -1.58, 27.08], [-3.3, 7.56, 26.03], [-1.73, 3.61, 25.94], [-2.58, 0.97, 25.6]], "relaxed_positions_A": [[-4.99, -2.89, 6.62], [-3.74, -3.61, 6.62], [-3.76, -3.62, 9.94], [-5.01, -2.9, 9.94], [-5.0, -2.89, 13.31], [-3.75, -3.61, 13.31], [-3.75, -3.61, 16.55], [-5.0, -2.89, 16.55], [-5.0, -2.88, 19.84], [-3.75, -3.61, 19.84], [-3.76, -3.61, 23.09], [-5.01, -2.89, 23.1], [-6.24, -0.72, 6.62], [-4.99, -1.44, 6.62], [-5.01, -1.45, 9.94], [-6.27, -0.73, 9.94], [-6.26, -0.72, 13.31], [-5.0, -1.44, 13.31], [-5.0, -1.44, 16.55], [-6.26, -0.72, 16.55], [-6.26, -0.72, 19.84], [-5.0, -1.44, 19.84], [-5.01, -1.45, 23.1], [-6.26, -0.72, 23.11], [-7.49, 1.44, 6.62], [-6.24, 0.72, 6.62], [-6.27, 0.71, 9.94], [-7.52, 1.44, 9.94], [-7.51, 1.44, 13.31], [-6.26, 0.72, 13.31], [-6.26, 0.72, 16.55], [-7.51, 1.44, 16.55], [-7.51, 1.45, 19.84], [-6.26, 0.73, 19.84], [-6.26, 0.72, 23.11], [-7.51, 1.45, 23.18], [-3.74, -0.72, 6.62], [-2.49, -1.44, 6.62], [-2.51, -1.45, 9.94], [-3.76, -0.73, 9.94], [-3.75, -0.72, 13.31], [-2.5, -1.44, 13.31], [-2.5, -1.44, 16.55], [-3.75, -0.72, 16.55], [-3.75, -0.72, 19.84], [-2.5, -1.44, 19.84], [-2.51, -1.45, 23.14], [-3.76, -0.73, 23.1], [-4.99, 1.44, 6.62], [-3.74, 0.72, 6.62], [-3.76, 0.71, 9.94], [-5.01, 1.44, 9.94], [-5.0, 1.44, 13.31], [-3.75, 0.72, 13.31], [-3.75, 0.72, 16.55], [-5.0, 1.44, 16.55], [-5.0, 1.45, 19.84], [-3.75, 0.73, 19.84], [-3.76, 0.71, 23.11], [-5.01, 1.44, 23.07], [-6.24, 3.61, 6.62], [-4.99, 2.89, 6.62], [-5.01, 2.88, 9.94], [-6.27, 3.6, 9.94], [-6.26, 3.61, 13.31], [-5.0, 2.89, 13.31], [-5.0, 2.89, 16.55], [-6.26, 3.61, 16.55], [-6.26, 3.62, 19.84], [-5.0, 2.9, 19.84], [-5.01, 2.89, 23.11], [-6.26, 3.61, 23.11], [-2.49, 1.44, 6.62], [-1.23, 0.72, 6.62], [-1.26, 0.71, 9.94], [-2.51, 1.44, 9.94], [-2.5, 1.44, 13.31], [-1.25, 0.72, 13.31], [-1.25, 0.72, 16.55], [-2.5, 1.44, 16.55], [-2.5, 1.45, 19.84], [-1.25, 0.73, 19.84], [-1.25, 0.72, 23.15], [-2.51, 1.44, 23.21], [-3.74, 3.61, 6.62], [-2.49, 2.89, 6.62], [-2.51, 2.88, 9.94], [-3.76, 3.6, 9.94], [-3.75, 3.61, 13.31], [-2.5, 2.89, 13.31], [-2.5, 2.89, 16.55], [-3.75, 3.61, 16.55], [-3.75, 3.62, 19.84], [-2.5, 2.9, 19.84], [-2.51, 2.89, 23.16], [-3.76, 3.61, 23.09], [-4.99, 5.78, 6.62], [-3.74, 5.06, 6.62], [-3.76, 5.05, 9.94], [-5.01, 5.77, 9.94], [-5.0, 5.78, 13.31], [-3.75, 5.06, 13.31], [-3.75, 5.06, 16.55], [-5.0, 5.78, 16.55], [-5.0, 5.79, 19.84], [-3.75, 5.06, 19.84], [-3.76, 5.05, 23.11], [-5.01, 5.78, 23.1], [-6.24, -5.06, 6.62], [-7.49, 2.89, 6.62], [-7.52, 2.88, 9.94], [-6.27, -5.07, 9.94], [-6.26, -5.06, 13.31], [-7.51, 2.89, 13.31], [-7.51, 2.89, 16.55], [-6.26, -5.06, 16.55], [-6.26, -5.05, 19.84], [-7.51, 2.9, 19.84], [-7.52, 2.9, 23.1], [-6.26, -5.06, 23.06], [-1.23, 3.61, 6.62], [-6.24, -3.61, 6.62], [-6.27, -3.62, 9.94], [-1.26, 3.6, 9.94], [-1.25, 3.61, 13.31], [-6.26, -3.61, 13.31], [-6.26, -3.61, 16.55], [-1.25, 3.61, 16.55], [-1.25, 3.62, 19.84], [-6.26, -3.61, 19.84], [-6.26, -3.62, 23.13], [-1.26, 3.61, 23.2], [-2.49, 5.78, 6.62], [-7.49, -1.44, 6.62], [-7.52, -1.45, 9.94], [-2.51, 5.77, 9.94], [-2.5, 5.78, 13.31], [-7.51, -1.44, 13.31], [-7.51, -1.44, 16.55], [-2.5, 5.78, 16.55], [-2.5, 5.78, 19.84], [-7.51, -1.44, 19.84], [-7.51, -1.44, 23.16], [-2.51, 5.78, 23.13], [-1.23, -0.72, 6.62], [-2.49, 7.22, 6.62], [-2.51, 7.21, 9.94], [-1.26, -0.73, 9.94], [-1.25, -0.72, 13.31], [-2.5, 7.22, 13.31], [-2.5, 7.22, 16.55], [-1.25, -0.72, 16.55], [-1.25, -0.72, 19.84], [-2.5, 7.23, 19.85], [-2.51, 7.22, 23.16], [-1.25, -0.73, 23.18], [-3.8, 5.28, 47.25], [-4.47, 2.57, 46.85], [-7.51, -0.32, 46.71], [-3.19, 7.74, 45.8], [-6.29, 4.61, 46.1], [-3.81, 5.24, 44.81], [-6.92, 2.06, 45.18], [-6.33, -4.95, 43.97], [-7.53, -0.41, 44.0], [-3.18, 7.77, 43.03], [-6.3, 4.55, 43.14], [-3.81, 5.26, 42.14], [-6.93, 2.0, 42.14], [-6.31, -4.86, 41.19], [-7.56, -0.52, 41.19], [-5.06, 0.2, 40.25], [-6.31, 4.53, 40.25], [-3.81, 5.26, 39.31], [-6.93, 2.0, 39.31], [-6.31, -4.86, 38.37], [-7.56, -0.52, 38.37], [-5.06, 0.2, 37.43], [-6.31, 4.53, 37.43], [-3.81, 5.26, 36.49], [-6.93, 2.0, 36.49], [-6.31, -4.86, 35.54], [-7.56, -0.52, 35.54], [-5.06, 0.2, 34.6], [-6.31, 4.53, 34.6], [-3.81, 5.26, 33.66], [-6.93, 2.0, 33.66], [-4.43, 2.73, 32.72], [-7.56, -0.52, 32.72], [-5.06, 0.2, 31.78], [-6.31, 4.53, 31.78], [-3.81, 5.23, 30.8], [-6.93, 2.01, 30.88], [-4.44, 2.68, 29.84], [-7.56, -0.5, 29.93], [-5.09, 0.07, 28.95], [-6.27, 4.65, 29.02], [-3.83, 5.19, 27.78], [-6.92, 2.02, 28.16], [-4.45, 2.63, 26.92], [-7.56, -0.49, 27.12], [-5.11, 0.01, 26.29], [-6.28, 4.63, 26.18], [-6.98, 1.92, 25.67], [-5.68, -2.3, 47.25], [-6.35, -5.02, 46.85], [-3.13, -1.4, 46.71], [-5.07, 0.16, 45.8], [-1.91, 3.53, 46.1], [-5.68, -2.34, 44.81], [-2.54, 0.98, 45.18], [-4.45, 2.63, 43.97], [-3.15, -1.49, 44.0], [-5.06, 0.19, 43.03], [-1.92, 3.47, 43.14], [-5.68, -2.33, 42.14], [-2.56, 0.92, 42.14], [-4.43, 2.73, 41.19], [-3.18, -1.61, 41.19], [-3.18, 7.78, 40.25], [-1.93, 3.45, 40.25], [-5.68, -2.33, 39.31], [-2.56, 0.92, 39.31], [-4.43, 2.73, 38.37], [-3.18, -1.61, 38.37], [-3.18, 7.78, 37.43], [-1.93, 3.45, 37.43], [-5.68, -2.33, 36.49], [-2.56, 0.92, 36.49], [-4.43, 2.73, 35.54], [-3.18, -1.61, 35.54], [-3.18, 7.78, 34.6], [-1.93, 3.45, 34.6], [-5.68, -2.33, 33.66], [-2.56, 0.92, 33.66], [-6.31, -4.86, 32.72], [-3.18, -1.61, 32.72], [-3.18, 7.78, 31.78], [-1.93, 3.45, 31.78], [-5.69, -2.35, 30.8], [-2.55, 0.93, 30.88], [-6.32, -4.9, 29.83], [-3.17, -1.58, 29.93], [-3.21, 7.65, 28.92], [-1.92, 3.55, 28.99], [-5.7, -2.4, 27.79], [-2.56, 0.91, 28.16], [-6.34, -4.96, 26.91], [-3.18, -1.58, 27.12], [-3.26, 7.58, 26.24], [-1.86, 3.58, 26.13], [-2.57, 0.93, 25.66]], "largest_force_eV_per_A": 0.058}, "notes_on_the_results": {"warnings": ["Li₃Sb's bare levels, and so the dipole, are those of its partly filled plane, and may be far from a real surface's. So may the line-up, where the crystals hardly bond."]}, "run_times": ["structure search with the learned potential PET-MAD and D3 (252 atoms): 1,007 s on 16 vCPUs (AMD EPYC).", "r²SCAN+rVV10 potentials and edges of a bulk crystal in our DFT code, 2 runs (4 atoms): 3 to 6 s each on 16 vCPUs (AMD EPYC).", "HSE06 band edges of a bulk crystal in our DFT code, 2 runs (4 atoms): 4 to 6 s each on 16 vCPUs (AMD EPYC).", "r²SCAN+rVV10 relaxation of a slab in our DFT code, 3 runs (96 to 252 atoms): 55 to 322 s each on 16 vCPUs (Intel Xeon).", "r²SCAN+rVV10 single point of a slab in our DFT code, 3 runs (96 to 252 atoms): 67 to 384 s each on 16 vCPUs (Intel Xeon)."]}